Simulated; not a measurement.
{"property": "segregation of a dopant, solute or vacancy to a planar fault", "host": "Pt", "host_structure": "fcc", "fault": "top of the slip by 1/6[1 1 -2] on (1 1 1)", "guest": "S on a site of Pt", "series": ["Guests on sites of Pt at the top of the slip by 1/6[1 1 -2] on (1 1 1) in fcc Pt"], "definition": "A segregation energy is that of the cell with the guest at a site, less that with it at the reference, 10.3 Å from the fault's middle. A negative one means that the fault binds the guest. The crystal has slipped by 0.88 of the vector, where its energy is highest, so a negative one lowers the barrier to slip.", "method": "r²SCAN, with plane waves and PAW, in a fixed periodic cell of 120 sites, in which the faults lie 23 Å apart and the guest 9.7 Å from its images. The learned potential PET-MAD, which knows no charge, relaxed 15 starts, with the guest or its neighbours pushed off each site. r²SCAN relaxed every atom, from each ideal site and from a form off it, keeping each start's symmetry, with each atomic plane's centre held sideways. The plane waves faded out smoothly about a cutoff of 570 eV, with Gaussian smearing of 0.2 eV, and energies are taken to zero width. It was relaxed on 4×4×1 k-points, and its energy is on 7×7×2. The DFT code's search for lower electronic states ran on each final structure, on the coarser mesh, and included magnetic ones. PBEsol and RPBE repeated the main sites as single points on r²SCAN's structures, at 330 and 330 eV. The structures were scaled by 0.994 for PBEsol and 1.013 for RPBE, which brings the pure host to that functional's own volume. There is no spin–orbit coupling, and no vibration or temperature. Neighbours are listed out to 3.40 Å, or to 1.22 times the nearest one's distance if that is more.", "known_errors": "These segregation energies haven't been checked against measurements. Wider or longer cells, or denser k-meshes, moved the energies of ten substitutional solutes in nonmagnetic elemental metals by 0.005 eV (5%) on average, and at most by 0.02. Larger cells weren't tried in compounds. A search with three times the starts and no symmetry changed one of 13 cases drawn at random, none of them an interstitial, by over 0.01 eV. That was Ni in TiN, by 0.06, which can leave its site in several directions. A metal's expansion is an estimate, corrected by the finer mesh's stress and a guessed stiffness, and can differ by 0.05 Å from its relaxed structure's.", "doubts": ["Some of these results are doubtful; see the notes after them."], "segregation_energy_on_the_site_nearest_the_fault's_middle_eV": {"r2SCAN": -0.309, "PBEsol": -0.232, "RPBE": -0.262}, "agreement": "The methods agree on the sign. They span 0.077, or 29% of their mean size.", "sites": [{"height_ang": -1.17, "segregation_energy_eV": {"r2SCAN": -0.309, "PBEsol": -0.232, "RPBE": -0.262}, "r2SCAN": {"without_the_guest": {"neighbours_ang": "8 Pt at 2.787, 3 Pt at 2.806, 1 Pt at 2.950", "bader_charge_e": -0.01}, "neighbours_ang": "2 Pt at 2.263, 1 Pt at 2.347, 1 Pt at 2.533, 1 Pt at 2.907, 1 Pt at 2.918, 1 Pt at 3.040, 1 Pt at 3.160, 1 Pt at 3.168, 1 Pt at 3.209", "move_off_the_site_ang": 0.75, "bader_charge_e": -0.05, "segregation_on_the_coarser_mesh_eV": -0.292}}, {"height_ang": -3.47, "segregation_energy_eV": {"r2SCAN": -0.086, "PBEsol": -0.092, "RPBE": -0.083}, "r2SCAN": {"without_the_guest": {"neighbours_ang": "3 Pt at 2.782, 6 Pt at 2.787, 3 Pt at 2.806", "bader_charge_e": 0.01}, "neighbours_ang": "1 Pt at 2.328, 1 Pt at 2.337, 1 Pt at 2.348, 1 Pt at 2.362, 1 Pt at 2.799, 1 Pt at 2.910, 1 Pt at 2.940, 1 Pt at 3.025, 1 Pt at 3.292, 2 Pt at 3.300, 1 Pt at 3.328, 1 Pt at 3.339", "move_off_the_site_ang": 0.7, "bader_charge_e": -0.04, "segregation_on_the_coarser_mesh_eV": -0.08}}, {"height_ang": -5.74, "segregation_energy_eV": {"r2SCAN": -0.081}, "r2SCAN": {"without_the_guest": {"neighbours_ang": "6 Pt at 2.784, 6 Pt at 2.787", "bader_charge_e": 0.0}, "neighbours_ang": "2 Pt at 2.263, 1 Pt at 2.274, 2 Pt at 2.876, 2 Pt at 2.897, 2 Pt at 2.923", "move_off_the_site_ang": 0.78, "bader_charge_e": -0.02, "segregation_on_the_coarser_mesh_eV": -0.083}}, {"height_ang": -8.01, "segregation_energy_eV": {"r2SCAN": -0.011}, "r2SCAN": {"without_the_guest": {"neighbours_ang": "12 Pt at 2.786", "bader_charge_e": 0.0}, "neighbours_ang": "1 Pt at 2.247, 2 Pt at 2.394, 2 Pt at 2.495, 2 Pt at 2.956, 2 Pt at 3.184, 2 Pt at 3.244", "move_off_the_site_ang": 0.73, "bader_charge_e": -0.04, "segregation_on_the_coarser_mesh_eV": -0.018}}, {"height_ang": -10.29, "role": "the reference", "stands_at_eV": 0.0, "r2SCAN": {"without_the_guest": {"neighbours_ang": "12 Pt at 2.787", "bader_charge_e": 0.0}, "neighbours_ang": "1 Pt at 2.247, 2 Pt at 2.370, 2 Pt at 2.543, 2 Pt at 2.950, 2 Pt at 3.157, 2 Pt at 3.270", "move_off_the_site_ang": 0.73, "bader_charge_e": -0.04}}], "change_in_the_fault's_energy_for_each_percent_of_those_sites_mJ_per_m2": {"about": "It's an estimate for dilute guests spread at random, with no segregation. One part sums the energies on the 6 atomic planes of Pt nearest the fault, and is uncertain by about 1.6, from the reference alone. The other is from the fault's own stress, as each per cent changes the lattice by +0.061%, taken as alike along all axes.", "r2SCAN": -20.0, "its_parts": {"from_the_sites": -22.7, "from_the_lattice": 2.7}}, "relaxation_volume_at_the_reference_from_the_cell's_pressure_r2SCAN_ang3": 2.8, "clean_fault_r2SCAN": {"energy_mJ_per_m2": 338, "expansion_along_the_normal_ang": 0.09, "volume_for_each_site_ang3": 15.37}, "perfect_crystal_r2SCAN": {"space_group": "Fm-3m (225)", "unstrained_cell_to_which_the_indices_refer": {"a_ang": 3.942, "b_ang": 3.942, "c_ang": 3.942, "alpha": 90.0, "beta": 90.0, "gamma": 90.0}, "bulk_modulus_at_fixed_shape_and_sites_GPa": 271}, "structures_r2SCAN": {"about": "The atoms are those nearest the guest, in Å from it, with z along the fault's normal.", "cell_ang": [[8.361, -4.827, 0.0], [0.0, 9.655, 0.0], [-0.167, 1.513, 22.847]], "at_a_height_of_-1.17_ang": ["S 0.000 0.000 0.000", "Pt 0.662 -2.160 -0.125", "Pt 2.203 0.505 -0.126", "Pt 0.524 -0.503 2.231", "Pt 0.725 -0.423 -2.390", "Pt 0.656 2.830 -0.111", "Pt -2.130 -1.991 -0.122", "Pt -0.807 1.935 2.201", "Pt -0.645 1.971 -2.384", "Pt -2.034 -0.432 -2.391", "Pt -2.250 -0.553 2.220", "Pt -2.103 2.763 -0.114", "Pt -3.454 0.429 -0.126", "Pt 1.975 1.876 2.237", "Pt -0.813 -2.938 2.215", "Pt 2.146 1.998 -2.432", "Pt -0.659 -2.866 -2.431", "Pt 3.478 -2.007 -0.128", "Pt 3.379 -0.564 2.220", "Pt 2.010 -2.947 2.225", "Pt 3.542 -0.441 -2.435", "Pt 2.153 -2.853 -2.434", "Pt -3.565 1.862 2.207", "Pt -0.823 0.283 4.523", "Pt -3.416 1.972 -2.413", "Pt 0.746 1.177 -4.674", "Pt -0.647 -1.243 -4.677", "Pt 2.078 -4.426 -0.126", "Pt 0.618 4.318 2.223", "Pt 1.979 0.265 4.521"], "at_the_reference": ["S 0.000 0.000 0.000", "Pt -0.001 1.171 -1.918", "Pt 1.423 1.821 0.526", "Pt -1.424 1.820 0.526", "Pt 1.403 -1.291 -1.683", "Pt -1.406 -1.292 -1.680", "Pt 2.843 -0.544 0.558", "Pt -2.846 -0.544 0.561", "Pt 1.395 0.296 2.815", "Pt -1.398 0.295 2.815", "Pt 1.373 -2.913 0.552", "Pt -1.378 -2.916 0.553", "Pt -0.003 -2.060 2.758", "Pt 2.830 1.091 -1.762", "Pt -2.832 1.090 -1.760", "Pt 0.000 2.707 2.790", "Pt -0.002 -3.710 -1.724", "Pt -1.402 3.523 -1.774", "Pt 1.399 3.524 -1.775", "Pt 1.421 0.294 -4.068", "Pt -1.423 0.294 -4.067", "Pt -0.001 4.290 0.514", "Pt 2.771 -2.110 2.813", "Pt -2.775 -2.111 2.814", "Pt -0.002 -2.088 -3.998", "Pt 4.184 -1.329 -1.744", "Pt 2.785 2.705 2.814", "Pt -2.786 2.703 2.815", "Pt -0.001 2.736 -4.083", "Pt 2.756 -3.731 -1.728"]}, "notes_on_the_results": {"doubts": ["The guest lies 0.73 Å off its site at the reference, and not every direction was tried at each site. "]}, "run_times": ["r²SCAN relaxation of the perfect crystal, in the DFT code (1 atoms): 16 s on 8 vCPUs (AMD EPYC).", "r²SCAN single points of the perfect crystal, in the DFT code (10 atoms): 279 s on 8 vCPUs (AMD EPYC).", "r²SCAN relaxations and single points along a slip, in the DFT code, 2 runs (10 atoms): 552 to 7,448 s each on 16 vCPUs (Intel Xeon, Intel Xeon 6975P-C).", "a search of a guest's sites and forms on the learned potential PET-MAD (120 atoms): 60 s on 16 vCPUs (Intel Xeon).", "r²SCAN runs of the wide cell without a guest, in the DFT code, 2 runs (120 atoms): 333 to 2,115 s each on 16 vCPUs (Intel Xeon 6975P-C).", "r²SCAN relaxation and single point of a guest at one site, in the DFT code, 10 runs (120 atoms): 91 to 162 s each on one H100.", "PBEsol search for the perfect crystal's volume, in the DFT code (1 atoms): 5 s on 8 vCPUs (AMD EPYC).", "PBEsol single points on r²SCAN's structures, in the DFT code, 3 runs (120 atoms): 560 to 1,867 s each on 16 vCPUs (AMD EPYC, AMD EPYC 9755, Intel Xeon).", "RPBE search for the perfect crystal's volume, in the DFT code (1 atoms): 5 s on 8 vCPUs (AMD EPYC).", "RPBE single points on r²SCAN's structures, in the DFT code, 3 runs (120 atoms): 894 to 1,203 s each on 16 vCPUs (AMD EPYC 9755, Intel Xeon)."]}